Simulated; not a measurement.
{"formula": "CmTiO3Cl", "space_group": "C2/m", "property": "magnetic ordering temperature, exchange couplings and magnons", "method": {"name": "r²SCAN fit to collinear orders' energies, with a classical Monte Carlo", "program": "The DFT code and UppASD 6.0.2", "known_error": "Our tests had too few crystals with such spins to give its error."}, "notes": ["The couplings are from the energies of collinear orders, with the relaxed crystal held. 16 runs were made, in cells of up to 24 atoms. The k-meshes have 24 to 48 points.", "The Curie–Weiss temperature is much rougher than an ordering temperature, and can have the wrong sign where couplings compete.", "With the same couplings, quantum spins S would have mean-field and Curie–Weiss temperatures (S + 1)/S times as large as these classical ones.", "The remaining notes are on the crystal's structure and ground state.", "Nearly all the compounds of Cm from which the hull is built are copies of like elements' compounds, so a missing competing phase is likelier than usual.", "The gap in r²SCAN is typically 20 to 30% too narrow, by our tests.", "With spin–orbit coupling a gap in r²SCAN is usually too narrow, so it needn't be nearer the real one than the gap without.", "r²SCAN can choose the wrong magnetic order, or give one to a crystal that really has none."], "caution": "Some of these results are doubtful; see the notes after them.", "values": {"neel_temperature_K": null}, "structure": {"cell": {"a": 9.753, "b": 3.949, "c": 10.215, "beta": 106.91}, "sites": [["Cm", "4i", 0.2199, 0, 0.2047], ["Ti", "4i", 0.3789, 0, 0.5648], ["O", "4i", 0.1676, 0, 0.4399], ["O", "4i", 0.3509, 0, 0.7376], ["O", "4i", 0.4229, 0, 0.3802], ["Cl", "4i", 0.1116, 0, 0.9027]], "relaxed_in": "r²SCAN", "starting_structure": "a guess, made by putting other elements into another crystal's structure, with its cell estimated from like compounds, by learned potentials and a fit to DFT's volumes"}, "ground_state": {"method": "r²SCAN", "program": "dft", "energy_above_hull_meV_per_atom": 3, "magnetic_order": "antiferromagnetic"}, "notes_on_the_results": {"notes": ["Because of the f moments of Cm, none of the figures below is given as a value.", "They are fitted to E = −Σ J e·e over pairs of unit vectors, so a positive J favours parallel spins. There are 7 couplings, out to 6.9 Å, which take in those of longer bonds. The fit misses the energies by 0.01 meV per spin, where those energies span 6.8 meV per spin. The spins are Cm 7.0 μB, by the orders' net moments. Spin–orbit coupling is left out, and the functional describes the f moments of Cm badly, so what follows may be far from the truth.", "The chief couplings in meV, each with the first atom's number of such neighbours and how their spins lie: Cm–Cm −3.23 (2 at 3.95 Å, opposed), −0.03 (2 at 4.81 Å, half opposed), +0.11 (1 at 5.05 Å, parallel), −0.09 (4 at 5.26 Å, half opposed), −0.06 (2 at 6.21 Å, half opposed), −0.02 (2 at 6.41 Å, opposed), −0.05 (1 at 6.86 Å, opposed).", "All of one atom's couplings add up to: Cm +6.66 meV. In such a sum each counts as positive where it favours this order. In the model, parallel spins lie 6.8 meV per spin above this order, with the structure held.", "In the model this order is stable against every small turn, so no spiral, canting or other order lies lower.", "In a classical Monte Carlo (UppASD) it orders at 4.1 K, against 26 K in mean field. Many other orders have almost the same energy, and the order in which the simulated sample began may only be frozen in, so the Monte Carlo's figure is an upper bound. The Curie–Weiss temperature is −27 K for these classical spins.", "Magnons, by UppASD's linear spin-wave theory without anisotropy: their band is 2.0 meV wide, and long waves travel at 1.1 km/s in the fastest direction. The long waves' speed in the slowest direction couldn't be settled."]}, "run_times": {"this_property": ["r²SCAN single point, 5 runs (24 atoms, spin-polarised): from 17 s (24 k-points) to 45 s (30 k-points) on 16 vCPUs (Intel Xeon), summing to 2.6 min.", "r²SCAN single point, 11 runs (spin-polarised): from 44 s (12 atoms, 48 k-points) to 2.2 min (24 atoms, 24 k-points) on 4 vCPUs (Intel Xeon), summing to 16 min.", "UppASD, classical Heisenberg Monte Carlo temperature scan with the model's ground state and spin waves (4 spins and 28 couplings per cell, supercells of some thousands of spins): 22 s on 16 vCPUs (AMD EPYC).", "Together these used 1.8 vCPU-hours."]}}